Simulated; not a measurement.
{"property": "nucleation of a metal on a surface: a small cluster", "metal": "Co", "atoms": 2, "substrate": "Ge(100)-(2×1), with one H on each dimer atom", "series": ["Co clusters on Ge(100)-(2×1), with one H on each dimer atom, by the number of atoms", "Clusters of 2 atoms on Ge(100)-(2×1), with one H on each dimer atom, by the metal", "Clusters of 2 Co atoms, by the substrate"], "slab": "The slab was cut from the bulk crystal, with 7 atomic layers and an H-capped back. The lowest 2 layers and their H are held. Its cell has 80 atoms.", "method": "Plane-wave PAW DFT, with a dipole correction, a 2×2 k-mesh shifted off Γ and 0.03 eV of Gaussian smearing, from which the energies are extrapolated to none. r²SCAN+rVV10 (cutoff 510 eV) chose the structures. PBEsol (510 eV) and rev-vdW-DF2 (510 eV) relaxed those again wherever they give a value, with no wider search. All are on r²SCAN+rVV10's lattice. HSE06+D3(BJ) (510 eV) gives single points on r²SCAN+rVV10's structures. In the DFT code each final energy had a search for lower electronic states with collinear spins, which doesn't try every magnetic order. There is no spin–orbit, zero-point or thermal term, and no vibrations were calculated. The free atom is in each method's lowest state, which needn't be the real atom's.", "search": "The learned potentials PET-MAD-S v1.6.0 and PET-OMat-S v1.0.0 (with D3) and a third one relaxed 486 random, grown and altered starts, some of them as deep as the lone adatom, and any that split or came within 4.3 Å of its periodic image was dropped. r²SCAN+rVV10 at 450 eV on a 1×1 k-mesh shifted off Γ began to relax 13 of their low structures, and went on with 6, of which 2 had the full settings. A potential also chose some of the relaxations' steps, but every structure here ends on DFT's own forces (at most 0.06 eV/Å, or 0.08 in the other relaxed methods). In PBEsol and rev-vdW-DF2 the lone adatom is a lower one, at another site or spin than the one that is printed, from a separate search for its diffusion in the same cell. The clusters had no such search, so that is left out of the agreement on the binding's sign.", "definitions": "On the learned potentials most of this metal's clusters break bonds of this surface, so flat and heaped ones aren't compared. The energies are of the lowest structure that was met by relaxing clusters onto the surface, and include any reaction, so the binding against free atoms is only a lower bound. A positive binding is a gain.", "known_errors": "This method missed our own marks against measurements. In r²SCAN+rVV10, dimers' binding on metals had a median error of 47% (0.09 eV; always guessing the measured median gives 34%), too strong in 6 of 14, with the right sign in 10 of 11 changes over 0.1 eV. Lone atoms' binding, nearly all on metals, had a median error of 26% (0.53 eV; always guessing the measured median gives 15%), too strong in 21 of 26, with the right sign in 48 of 62 changes over 0.1 eV. Whether the flat cluster of six is the lower gave the observed wetting in 50 of 59 pairs, and wrongly said 'wets' in 9 and 'does not wet' in 0, while guessing that metals alone are wetted gets 50. No nitride, silica or passivated face was among these. A search of twice the effort from another seed, on 5 random pairs of this sort, ended over 0.1 eV lower for 3 of 10 structures and as much higher for 1 (by at most 0.6 eV, or 4% of that one's binding against free atoms).", "doubts": ["Some of these results are doubtful; see the notes after them."], "energies_eV": {"binding per atom, against lone adatoms": {"r²SCAN+rVV10": 0.52, "PBEsol": 0.08, "rev-vdW-DF2": 0.15, "HSE06+D3(BJ)": 0.55}, "energy per atom over the bulk metal": {"r²SCAN+rVV10": 1.71, "PBEsol": 1.67, "rev-vdW-DF2": 1.67}, "binding per atom, against free atoms": {"r²SCAN+rVV10": 3.18, "PBEsol": 4.15, "rev-vdW-DF2": 3.5, "HSE06+D3(BJ)": 2.33}}, "agreement_on_the_sign": {"binding per atom, against lone adatoms": "all 2 methods agree"}, "structures_in_r²SCAN+rVV10": {"surface_cell_ang": [[11.31, 0.0], [0.0, 11.31]], "lowest": {"shape": "a line", "distances_between_neighbours_ang": [2.43], "each_atom's_nearest_in_the_slab_ang": ["H 1.64, H 1.66, H 1.71, H 1.74, Ge 2.55, Ge 2.59, Ge 2.63", "H 1.64, H 1.64, Ge 2.35, Ge 2.38, Ge 2.52"], "heights_over_the_clean_slab's_highest_atom_but_H_ang": [0.96, 0.6], "slab_bonds_parted": {"Ge–H": 2}, "largest_move_of_a_slab_atom_but_H_ang": 0.39, "bader_charge_e": 0.98, "atoms'_Hirshfeld_moments_muB": [1.5, 1.8], "moment_of_the_cell_muB": 4.0, "highest_filled_and_lowest_empty_level_on_the_mesh_from_the_vacuum_eV": [-4.92, -4.23], "binding_within_the_cluster_lifted_off_and_frozen_eV": 1.84, "binding_of_that_frozen_cluster_to_the_slab_eV": 4.52, "distance_to_its_periodic_image_ang": 9.8, "atoms_from_its_middle_ang": ["Co -0.85 0.86 0.18", "Co 0.85 -0.86 -0.18"], "nearest_slab_atoms_ang": ["H 0.79 0.74 0.21", "H -0.70 -0.79 0.35", "H -2.47 0.64 0.68", "H -0.56 2.50 0.65", "Ge 1.79 -1.40 -2.26", "Ge 0.64 -3.19 -0.62", "Ge 3.32 -0.45 -0.44", "Ge -3.17 0.61 -0.85", "Ge -1.35 1.45 -2.29", "Ge -0.51 3.25 -0.85"]}}, "states_in_HSE06+D3(BJ)": {"lowest": {"moment_of_the_cell_muB": 4.0, "highest_filled_and_lowest_empty_level_on_the_mesh_from_the_vacuum_eV": [-5.03, -3.84]}, "clean slab": {"band_edges_from_the_vacuum_on_a_2x2_mesh_through_Gamma_eV": [-5.07, -3.34]}}, "lone_adatom": {"binding_against_the_free_atom_eV": {"r²SCAN+rVV10": 2.66, "PBEsol": 4.07, "rev-vdW-DF2": 3.34, "HSE06+D3(BJ)": 1.78}, "in_r²SCAN+rVV10": {"each_atom's_nearest_in_the_slab_ang": ["Ge 2.35, Ge 2.35, Ge 2.42, Ge 2.50, Ge 2.51, Ge 2.65"], "heights_over_the_clean_slab's_highest_atom_but_H_ang": [-1.66], "largest_move_of_a_slab_atom_but_H_ang": 0.13, "bader_charge_e": 0.14, "atoms'_Hirshfeld_moments_muB": [1.2], "moment_of_the_cell_muB": 1.0, "highest_filled_and_lowest_empty_level_on_the_mesh_from_the_vacuum_eV": [-4.12, -3.49]}}, "free_atom's_unpaired_electrons": {"r²SCAN+rVV10": 3.0, "PBEsol": 3.0, "rev-vdW-DF2": 3.0, "HSE06+D3(BJ)": 3.0}, "bulk_metal_cohesive_energy_eV": {"r²SCAN+rVV10": 4.89, "PBEsol": 5.82, "rev-vdW-DF2": 5.17}, "fcc_Co_over_the_hcp_that_is_the_reference_eV": {"r²SCAN+rVV10": -0.04, "PBEsol": 0.02, "rev-vdW-DF2": 0.02}, "clean_slab_in_r²SCAN+rVV10": {"band_edges_from_the_vacuum_on_a_2x2_mesh_through_Gamma_eV": [-4.9, -3.54]}, "notes_on_the_results": {"doubts": ["The lone adatom lies 1.7 Å below the slab's highest atom but H, and so in the surface or a hollow of it.", "In r²SCAN+rVV10 the lone adatom has sunk into the surface, while 2 of the 2 atoms of the cluster that the energies use lie over 1.5 Å higher. So its bindings against lone adatoms include the cost of bringing those up, and don't say how atoms bind when they meet on top of the surface.", "On the learned potentials, bonds of the slab parted under 100% of the clusters of four that were let down on it. Such structures are many, so a lower one may well have been missed, for the lone adatom too.", "The program questioned the state or energy of the lone adatom in HSE06+D3(BJ) (dispersion_reference_change) and the lowest cluster in HSE06+D3(BJ) (dispersion_reference_change)."]}, "run_times": ["relaxations with a learned potential, and not DFT, 3 runs (81 to 82 atoms): 6 to 12 s each on one shared H100.", "search for a cluster's structures on the learned potential PET-MAD-S v1.6.0, 2 runs (81 to 82 atoms): 355 to 966 s each on 8 vCPUs (AMD EPYC).", "search for a cluster's structures on the learned potential PET-OMat-S v1.0.0, 2 runs (81 to 82 atoms): 202 to 454 s each on 8 vCPUs (AMD EPYC, Intel Xeon).", "r²SCAN+rVV10 points of a first look at a cluster, in the DFT code, 11 runs (81 to 82 atoms): 12 to 26 s each on one H100.", "r²SCAN+rVV10 points of a first look at a cluster (first steps chosen on PET-MAD-S v1.6.0, corrected to them), in the DFT code, 5 runs (81 to 82 atoms): 21 to 26 s each on one H100.", "r²SCAN+rVV10 points of a first look at a cluster (first steps chosen on PET-OMat-S v1.0.0, corrected to them), in the DFT code, 5 runs (81 to 82 atoms): 20 to 32 s each on one H100.", "r²SCAN+rVV10 points that relax a cluster, in the DFT code, 7 runs (81 to 82 atoms): 9 to 27 s each on one H100.", "r²SCAN+rVV10 points that relax a cluster, with the search for lower states, in the DFT code, 4 runs (81 to 82 atoms): 33 to 91 s each on one H100.", "search for a cluster's structures at the lone adatom's depth, on the learned potential PET-MAD-S v1.6.0, 2 runs (82 atoms): 46 to 49 s each on 16 vCPUs (Intel Xeon).", "search for a cluster's structures at the lone adatom's depth, on the learned potential PET-OMat-S v1.0.0, 2 runs (82 atoms): 44 to 56 s each on 16 vCPUs (AMD EPYC, Intel Xeon).", "r²SCAN+rVV10 points that relax a cluster (first steps chosen on PET-OMat-S v1.0.0, corrected to them), in the DFT code, 2 runs (82 atoms): 24 to 25 s each on one H100.", "PBEsol points that relax a cluster, with the search for lower states, in the DFT code (82 atoms): 38 s on one H100.", "rev-vdW-DF2 points that relax a cluster, with the search for lower states, in the DFT code (82 atoms): 41 s on one H100.", "HSE06+D3(BJ) single point of a cluster on its slab, with the search for lower states, in the DFT code, 2 runs (81 to 82 atoms): 59 to 113 s each on one H100.", "r²SCAN+rVV10 single points of a cluster lifted off its slab, with the search for lower states, in the DFT code (2 atoms): 24 s on one H100.", "r²SCAN+rVV10 relaxation of a clean slab (80 atoms): 316 s on 16 vCPUs (AMD EPYC 9755).", "test of whether clusters break a slab's bonds, on the learned potential PET-MAD-S v1.6.0 (84 atoms): 163 s on 4 vCPUs (Intel Xeon).", "test of whether clusters break a slab's bonds, on the learned potential PET-OMat-S v1.0.0 (84 atoms): 129 s on 4 vCPUs (Intel Xeon).", "drawing of a cluster's random starts, 5 runs (81 to 83 atoms): 2 to 4 s each on 4 vCPUs (AMD EPYC, Intel Xeon).", "r²SCAN+rVV10 points that relax a cluster (first steps chosen on PET-MAD-S v1.6.0, corrected to them), in the DFT code (81 atoms): 27 s on one H100.", "r²SCAN+rVV10 points that relax a cluster, with the search for lower states (first steps chosen on PET-MAD-S v1.6.0, corrected to them), in the DFT code (81 atoms): 55 s on one H100.", "PBEsol relaxation of a clean slab, 2 runs (80 atoms): 43 to 98 s each on 16 vCPUs (AMD EPYC, AMD EPYC 9755).", "PBEsol points that relax a cluster, with the search for lower states (first steps chosen on PET-MAD-S v1.6.0, corrected to them), in the DFT code (81 atoms): 28 s on one H100.", "rev-vdW-DF2 relaxation of a clean slab, 2 runs (80 atoms): 25 to 334 s each on 16 vCPUs (AMD EPYC, Intel Xeon).", "rev-vdW-DF2 points that relax a cluster, with the search for lower states (first steps chosen on PET-MAD-S v1.6.0, corrected to them), in the DFT code (81 atoms): 70 s on one H100.", "r²SCAN+rVV10 single point of a clean slab, with the search for lower states, in the DFT code (80 atoms): 222 s on 16 vCPUs (Intel Xeon 6975P-C).", "r²SCAN+rVV10 states of a free atom in the DFT code (1 atoms): 152 s on 8 vCPUs (AMD EPYC).", "r²SCAN+rVV10 relaxation of a bulk metal in the DFT code, 2 runs (1 to 2 atoms): 13 to 14 s each on 8 vCPUs (AMD EPYC).", "r²SCAN+rVV10 single point of a clean slab, for its band edges, in the DFT code (80 atoms): 12 s on 32 vCPUs (Intel Xeon).", "PBEsol single point of a clean slab, with the search for lower states, in the DFT code (80 atoms): 71 s on 16 vCPUs (AMD EPYC 9R45).", "PBEsol states of a free atom in the DFT code (1 atoms): 52 s on 8 vCPUs (AMD EPYC).", "PBEsol relaxation of a bulk metal in the DFT code, 2 runs (1 to 2 atoms): 7 to 13 s each on 8 vCPUs (AMD EPYC).", "rev-vdW-DF2 single point of a clean slab, with the search for lower states, in the DFT code (80 atoms): 356 s on 16 vCPUs (Intel Xeon).", "rev-vdW-DF2 states of a free atom in the DFT code (1 atoms): 67 s on 8 vCPUs (AMD EPYC).", "rev-vdW-DF2 relaxation of a bulk metal in the DFT code, 2 runs (1 to 2 atoms): 10 to 15 s each on 8 vCPUs (AMD EPYC).", "HSE06+D3(BJ) single point of a clean slab, with the search for lower states, in the DFT code (80 atoms): 2,283 s on 32 vCPUs (AMD EPYC 9755).", "HSE06+D3(BJ) states of a free atom in the DFT code (1 atoms): 136 s on 8 vCPUs (AMD EPYC).", "HSE06+D3(BJ) single point of a clean slab, for its band edges, in the DFT code (80 atoms): 117 s on 32 vCPUs (AMD EPYC 9755)."]}